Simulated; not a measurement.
{"material": "R-3m RbLaSe₂(0001) on R-3m LaCuO₂(01-12)", "family": "junctions of semiconductors and insulators", "design": {"substrate": "LaCuO2", "film": "RbLaSe2", "fit": 1}, "method": "One abrupt interface between two stoichiometric slabs in vacuum, at 0 K, with the film strained to the substrate. Indices are on the axes of each space group's standard setting. Each crystal was relaxed beforehand in r²SCAN+rVV10 in VASP. The learned potential PET-MAD ranked its faces and endings, and with D3 chose the arrangement, and but for magnetic metals and some other magnets set the film's thinning and inner displacements and each slab's far face, which DFT holds as they are. r²SCAN+rVV10 in our DFT code (PAW, 480 eV, dipole correction) relaxed up to 6 Å on each side of the interface, and the same atoms of each slab alone, for up to three pairs of endings. The values are those of the pair with the highest work of separation less the cost of its two cuts, which is the potential's less what the bare slabs gain in DFT. Band edges are those of the unstrained bulk crystals in HSE06, plus any spin–orbit shift from r²SCAN in VASP, lined up by the atoms' potentials in each slab's middle, and followed to the interface along any field there.", "check_against_measurements": {"summary": "The valence offsets were compared with published measurements on 103 pairs, whatever face was measured, and the conduction offsets on 40, many of them derived from measured gaps. They were 0.91 and 0.93 eV off (root mean square). Half of the valence offsets were within 0.38 eV, but 19 missed by over 1 eV, and the worst by 3.9 eV. Sorted afterwards, those with a face that is said to be made neutral by a partly filled plane, or with a warning of a field, did no better than predicting no change, and those with a gap of over 6 eV were about 1.2 eV off. The work and the dipole are unchecked. About a fifth of the library was added after this comparison: most of its magnets, ordered alloys and semimetals, every crystal of over 24 atoms, and those with Pr, Nd or a noble gas.", "properties": {"valence offset": {"bar": "missed, with a mean error in a change of 0.92 eV, against a bar of 0.35 and 1.76 for predicting no change", "least_change_taken_as_resolved": "0.95 eV"}, "conduction offset": {"bar": "missed, with a mean error in a change of 0.70 eV, against a bar of 0.35 and 1.42 for predicting no change", "least_change_taken_as_resolved": "0.95 eV"}}}, "known_limit": "Our DFT code often warns that a k-mesh, which is shifted off Γ, lacks the crystal's symmetry. For 107 bulk crystals with that warning, the HSE06 gaps were within 0.1 eV of VASP's. Its effect on the slabs is untested.", "warnings": ["Nothing tests how far the two crystals would react in time, or whether this interface could be grown. Other faces, endings or oxygen contents can give very different values."], "caution": "Some of these results are doubtful; see the notes after them.", "substrate": {"formula": "LaCuO2", "space_group": "R-3m", "lattice_lengths_A": [3.832, 3.832, 16.906], "face": "(01-12)", "cells_in_the_ending": 1, "outer_planes_before_relaxing": "O, LaCu at 0.7 Å, O at 1.3 Å", "on_the_relaxed_bare_face": "each element's outermost atom lies at a depth of 0.0 Å for O, 0.5 Å for La and 0.6 Å for Cu", "hse06_gap_eV": 3.82, "r2scan_rvv10_gap_without_spin_orbit_coupling_eV": 2.72, "spin_orbit_coupling_included": true, "bare_ionisation_energy_eV": 5.32, "bare_electron_affinity_eV": 1.5}, "film": {"formula": "RbLaSe2", "space_group": "R-3m", "lattice_lengths_A": [4.443, 4.443, 23.658], "face": "(0001)", "cells_in_the_ending": 2, "outer_planes_before_relaxing": "Rb, Se₂ at 2.3 Å", "on_the_relaxed_bare_face": "each element's outermost atom lies at a depth of 0.0 Å for Rb, 1.9 Å for Se and 3.5 Å for La", "note": "The lattice lengths are the unstrained crystal's, and the bare levels the strained film's.", "hse06_gap_eV": 2.87, "r2scan_rvv10_gap_without_spin_orbit_coupling_eV": 2.58, "spin_orbit_coupling_included": true, "bare_ionisation_energy_eV": 2.61, "bare_electron_affinity_eV": -0.26}, "fit": "8 cells of RbLaSe₂(0001) on 6 of LaCuO₂(01-12), with [1-100] along [2-1-10], in 139.2 Å² and 240 atoms; the film is strained by +2.2% and −0.4% in the plane and −0.7% along its normal", "values": {"valence_offset_eV": 1.91, "conduction_offset_eV": 0.97, "work_of_separation_J_per_m2": 0.2, "shortest_distance_across_A": 2.85, "interface_dipole_eV": -0.79, "alignment": "staggered (type II), with the lower conduction edge in LaCuO₂ and the higher valence edge in RbLaSe₂"}, "standard_errors": {}, "definitions": {"valence_offset_eV": "The film's valence edge less the substrate's.", "conduction_offset_eV": "The film's conduction edge less the substrate's.", "work_of_separation_J_per_m2": "The energy to part the interface into two relaxed slabs, with the film still strained.", "shortest_distance_across_A": "The shortest distance between an atom of the substrate and one of the film.", "interface_dipole_eV": "How far joining raises the film's levels against the substrate's, from where a common vacuum level puts them."}, "search": ["the learned potential PET-MAD, with D3's dispersion, relaxed 32 placings, and has a work of separation of 0.28 J/m² for this one", "LaCuO₂ ends, before relaxing and in one cell of its face, in O, LaCu at 0.7 Å, O at 1.3 Å", "RbLaSe₂(0001) is made neutral by a partly filled outer plane, and ends, before relaxing and in 2 cells of its face, in Rb, Se₂ at 2.3 Å"], "other_endings": [], "bonding": "shortest distance across 2.85 Å (Rb–O, the film's atom first); contacts within 1.17 times their covalent radii and 0.7 Å of both atoms' shortest: Rb–O 2.2 per nm² at 2.85–3.11 Å, Rb–Cu 2.2 per nm² at 3.24–3.96 Å, Rb–La 2.2 per nm² at 3.35–3.71 Å", "structure": {"cell_A": [[7.664, 0.0, 0.0], [0.0, 18.162, 0.0], [0.0, 0.0, 56.0]], "symbols": "O La Cu O O La Cu O O La Cu O O La Cu O O La Cu O O La Cu O O La Cu O O La Cu O O La Cu O O La Cu O O La Cu O O La Cu O O La Cu O O La Cu O O La Cu O O La Cu O O La Cu O O La Cu O O La Cu O O La Cu O O La Cu O O La Cu O O La Cu O O La Cu O O La Cu O O La Cu O O La Cu O O La Cu O O La Cu O O La Cu O O La Cu O O La Cu O O La Cu O O La Cu O O La Cu O O La Cu O Rb Se Se La La Se Se Rb Rb Se Se La La Se Se Rb Rb Se Se La La Se Se Rb Rb Se Se La La Se Se Rb Rb Se Se La La Se Se Rb Rb Se Se La La Se Se Rb Rb Se Se La La Se Se Rb Rb Se Se La La Se Se Rb Rb Se Se La La Se Se Rb Rb Se Se La La Se Se Rb Rb Se Se La La Se Se Rb Rb Se Se La La Se Se Rb", "substrate_atoms": 144, "positions_from_the_learned_potential_A": [[0.0, 4.65, 7.35], [1.92, 5.85, 7.83], [0.01, 2.96, 7.93], [3.84, 1.24, 8.43], [1.92, 5.86, 10.18], [0.0, 1.18, 10.83], [1.92, 4.19, 10.85], [1.92, 2.51, 11.5], [0.0, 1.06, 13.26], [1.92, 2.42, 13.92], [0.0, 5.44, 13.92], [3.83, 3.77, 14.58], [1.92, 2.28, 16.35], [0.0, 3.63, 17.01], [1.92, 0.6, 17.01], [1.92, 4.98, 17.67], [0.0, 3.53, 19.47], [1.89, 4.89, 20.1], [0.01, 1.87, 20.16], [3.85, 0.21, 20.52], [1.95, 4.82, 22.56], [7.66, 0.16, 23.22], [1.87, 3.09, 23.02], [1.93, 1.44, 23.71], [0.0, 10.7, 7.35], [1.92, 11.9, 7.83], [0.01, 9.02, 7.93], [3.84, 7.3, 8.43], [1.92, 11.91, 10.18], [0.0, 7.24, 10.83], [1.92, 10.24, 10.85], [1.92, 8.56, 11.5], [0.0, 7.12, 13.26], [1.92, 8.47, 13.92], [0.0, 11.5, 13.92], [3.83, 9.82, 14.58], [1.92, 8.33, 16.35], [0.0, 9.68, 17.01], [1.92, 6.66, 17.01], [1.92, 11.03, 17.67], [0.0, 9.58, 19.45], [1.88, 10.96, 20.07], [0.01, 7.93, 20.16], [3.83, 6.27, 20.68], [1.85, 10.9, 22.51], [7.64, 6.22, 23.23], [1.8, 9.17, 22.94], [1.9, 7.51, 23.6], [0.0, 16.76, 7.35], [1.92, 17.96, 7.83], [0.01, 15.07, 7.93], [3.84, 13.35, 8.43], [1.92, 17.96, 10.18], [0.0, 13.29, 10.83], [1.92, 16.29, 10.85], [1.92, 14.62, 11.5], [0.0, 13.17, 13.26], [1.92, 14.52, 13.92], [0.0, 17.55, 13.92], [3.83, 15.88, 14.58], [1.92, 14.38, 16.35], [0.0, 15.74, 17.01], [1.92, 12.71, 17.01], [1.92, 17.09, 17.67], [0.02, 15.65, 19.44], [1.91, 16.98, 20.08], [7.66, 13.98, 20.09], [3.83, 12.29, 20.7], [2.03, 17.01, 22.54], [7.62, 12.41, 23.15], [2.0, 15.28, 23.0], [1.95, 13.57, 23.54], [3.84, 4.65, 7.35], [5.75, 5.85, 7.83], [3.84, 2.96, 7.93], [0.01, 1.24, 8.43], [5.75, 5.86, 10.18], [3.83, 1.18, 10.83], [5.75, 4.19, 10.85], [5.75, 2.51, 11.5], [3.83, 1.06, 13.26], [5.75, 2.42, 13.92], [3.83, 5.44, 13.92], [7.66, 3.77, 14.58], [5.75, 2.28, 16.35], [3.83, 3.63, 17.01], [5.75, 0.6, 17.01], [5.75, 4.98, 17.67], [3.83, 3.61, 19.44], [5.77, 4.9, 20.09], [3.84, 1.9, 19.93], [0.01, 0.2, 20.86], [5.7, 4.86, 22.54], [3.87, 0.45, 22.8], [5.78, 3.15, 23.07], [5.79, 1.46, 23.61], [3.84, 10.7, 7.35], [5.75, 11.9, 7.83], [3.84, 9.02, 7.93], [0.01, 7.3, 8.43], [5.75, 11.91, 10.18], [3.83, 7.24, 10.83], [5.75, 10.24, 10.85], [5.75, 8.56, 11.5], [3.83, 7.12, 13.26], [5.75, 8.47, 13.92], [3.83, 11.5, 13.92], [7.66, 9.82, 14.58], [5.75, 8.33, 16.35], [3.83, 9.68, 17.01], [5.75, 6.66, 17.01], [5.75, 11.03, 17.67], [3.82, 9.64, 19.44], [5.76, 10.92, 20.08], [3.82, 7.95, 20.03], [7.66, 6.26, 20.87], [5.77, 10.9, 22.52], [3.84, 6.38, 22.98], [5.78, 9.19, 23.04], [5.74, 7.51, 23.62], [3.84, 16.76, 7.35], [5.75, 17.96, 7.83], [3.84, 15.07, 7.93], [0.01, 13.35, 8.43], [5.75, 17.96, 10.18], [3.83, 13.29, 10.83], [5.75, 16.29, 10.85], [5.75, 14.62, 11.5], [3.83, 13.17, 13.26], [5.75, 14.52, 13.92], [3.83, 17.55, 13.92], [7.66, 15.88, 14.58], [5.75, 14.38, 16.35], [3.83, 15.74, 17.01], [5.75, 12.71, 17.01], [5.75, 17.09, 17.67], [3.84, 15.66, 19.45], [5.77, 16.95, 20.09], [3.84, 13.98, 20.05], [7.64, 12.33, 20.79], [5.67, 17.0, 22.53], [3.82, 12.26, 22.99], [5.63, 15.27, 23.06], [5.63, 13.57, 23.6], [3.09, 8.92, 48.65], [5.64, 8.93, 46.63], [1.82, 11.2, 46.66], [0.52, 8.93, 45.08], [4.4, 11.2, 45.05], [3.12, 8.93, 43.47], [6.95, 11.2, 43.47], [1.83, 11.2, 41.15], [5.66, 8.93, 41.15], [4.38, 11.2, 38.83], [0.55, 8.93, 38.83], [6.94, 11.2, 37.24], [3.11, 8.93, 37.24], [1.84, 11.2, 35.64], [5.67, 8.93, 35.64], [0.56, 8.93, 33.32], [4.39, 11.2, 33.32], [3.16, 8.92, 31.03], [6.95, 11.17, 31.04], [5.71, 8.92, 29.35], [1.86, 11.2, 29.44], [0.62, 8.93, 27.92], [4.42, 11.25, 27.82], [3.22, 8.89, 25.83], [3.09, 13.46, 48.65], [5.64, 13.47, 46.63], [1.82, 15.74, 46.66], [0.52, 13.47, 45.08], [4.4, 15.74, 45.05], [3.12, 13.47, 43.47], [6.95, 15.74, 43.47], [1.83, 15.74, 41.15], [5.66, 13.47, 41.15], [4.38, 15.74, 38.83], [0.55, 13.47, 38.83], [6.94, 15.74, 37.24], [3.11, 13.47, 37.24], [1.84, 15.74, 35.64], [5.67, 13.47, 35.64], [0.56, 13.47, 33.32], [4.39, 15.74, 33.32], [3.14, 13.45, 31.08], [6.96, 15.72, 31.13], [5.74, 13.45, 29.45], [1.83, 15.74, 29.54], [0.6, 13.48, 27.9], [4.46, 15.83, 28.09], [3.29, 13.82, 26.0], [3.09, 18.0, 48.65], [5.64, 18.01, 46.63], [1.82, 2.12, 46.66], [0.52, 18.01, 45.08], [4.4, 2.12, 45.05], [3.12, 18.01, 43.47], [6.95, 2.12, 43.47], [1.83, 2.12, 41.15], [5.66, 18.01, 41.15], [4.38, 2.12, 38.83], [0.55, 18.01, 38.83], [6.94, 2.12, 37.24], [3.11, 18.01, 37.24], [1.84, 2.12, 35.64], [5.67, 18.01, 35.64], [0.56, 18.01, 33.32], [4.39, 2.12, 33.32], [3.11, 18.03, 31.12], [6.96, 2.16, 31.11], [5.74, 18.03, 29.56], [1.83, 2.13, 29.5], [0.58, 18.0, 27.93], [4.44, 2.07, 28.02], [3.15, 17.98, 26.04], [3.09, 4.38, 48.65], [5.64, 4.39, 46.63], [1.82, 6.66, 46.66], [0.52, 4.39, 45.08], [4.4, 6.66, 45.05], [3.12, 4.39, 43.47], [6.95, 6.66, 43.47], [1.83, 6.66, 41.15], [5.66, 4.39, 41.15], [4.38, 6.66, 38.83], [0.55, 4.39, 38.83], [6.94, 6.66, 37.24], [3.11, 4.39, 37.24], [1.84, 6.66, 35.64], [5.67, 4.39, 35.64], [0.56, 4.39, 33.32], [4.39, 6.66, 33.32], [3.14, 4.4, 31.06], [6.94, 6.67, 31.03], [5.73, 4.41, 29.41], [1.85, 6.65, 29.42], [0.61, 4.39, 27.85], [4.41, 6.57, 27.8], [3.19, 4.03, 25.85]], "relaxed_positions_A": [[0.0, 4.65, 7.35], [1.92, 5.85, 7.83], [0.01, 2.96, 7.93], [3.84, 1.24, 8.43], [1.92, 5.86, 10.18], [0.0, 1.18, 10.83], [1.92, 4.19, 10.85], [1.92, 2.51, 11.5], [0.0, 1.06, 13.26], [1.92, 2.42, 13.92], [0.0, 5.44, 13.92], [3.83, 3.77, 14.58], [1.92, 2.28, 16.35], [0.0, 3.63, 17.01], [1.92, 0.6, 17.01], [1.92, 4.98, 17.67], [-0.0, 3.49, 19.47], [1.89, 4.86, 20.13], [0.01, 1.84, 20.18], [3.85, 0.19, 20.55], [1.94, 4.75, 22.57], [7.67, 0.09, 23.26], [1.86, 3.02, 23.03], [1.92, 1.37, 23.7], [0.0, 10.7, 7.35], [1.92, 11.9, 7.83], [0.01, 9.02, 7.93], [3.84, 7.3, 8.43], [1.92, 11.91, 10.18], [0.0, 7.24, 10.83], [1.92, 10.24, 10.85], [1.92, 8.56, 11.5], [0.0, 7.12, 13.26], [1.92, 8.47, 13.92], [0.0, 11.5, 13.92], [3.83, 9.82, 14.58], [1.92, 8.33, 16.35], [0.0, 9.68, 17.01], [1.92, 6.66, 17.01], [1.92, 11.03, 17.67], [-0.0, 9.54, 19.45], [1.88, 10.93, 20.1], [0.01, 7.9, 20.19], [3.82, 6.25, 20.71], [1.84, 10.82, 22.52], [7.65, 6.16, 23.28], [1.8, 9.09, 22.94], [1.9, 7.43, 23.59], [0.0, 16.76, 7.35], [1.92, 17.96, 7.83], [0.01, 15.07, 7.93], [3.84, 13.35, 8.43], [1.92, 17.96, 10.18], [0.0, 13.29, 10.83], [1.92, 16.29, 10.85], [1.92, 14.62, 11.5], [0.0, 13.17, 13.26], [1.92, 14.52, 13.92], [0.0, 17.55, 13.92], [3.83, 15.88, 14.58], [1.92, 14.38, 16.35], [0.0, 15.74, 17.01], [1.92, 12.71, 17.01], [1.92, 17.09, 17.67], [0.01, 15.61, 19.43], [1.91, 16.95, 20.1], [7.66, 13.96, 20.12], [3.83, 12.27, 20.72], [2.02, 16.93, 22.54], [7.62, 12.32, 23.2], [1.99, 15.2, 22.98], [1.94, 13.5, 23.5], [3.84, 4.65, 7.35], [5.75, 5.85, 7.83], [3.84, 2.96, 7.93], [0.01, 1.24, 8.43], [5.75, 5.86, 10.18], [3.83, 1.18, 10.83], [5.75, 4.19, 10.85], [5.75, 2.51, 11.5], [3.83, 1.06, 13.26], [5.75, 2.42, 13.92], [3.83, 5.44, 13.92], [7.66, 3.77, 14.58], [5.75, 2.28, 16.35], [3.83, 3.63, 17.01], [5.75, 0.6, 17.01], [5.75, 4.98, 17.67], [3.83, 3.57, 19.44], [5.77, 4.88, 20.12], [3.84, 1.88, 19.97], [0.01, 0.17, 20.85], [5.71, 4.79, 22.55], [3.87, 0.35, 22.87], [5.79, 3.08, 23.05], [5.81, 1.39, 23.58], [3.84, 10.7, 7.35], [5.75, 11.9, 7.83], [3.84, 9.02, 7.93], [0.01, 7.3, 8.43], [5.75, 11.91, 10.18], [3.83, 7.24, 10.83], [5.75, 10.24, 10.85], [5.75, 8.56, 11.5], [3.83, 7.12, 13.26], [5.75, 8.47, 13.92], [3.83, 11.5, 13.92], [7.66, 9.82, 14.58], [5.75, 8.33, 16.35], [3.83, 9.68, 17.01], [5.75, 6.66, 17.01], [5.75, 11.03, 17.67], [3.82, 9.59, 19.44], [5.76, 10.9, 20.1], [3.81, 7.92, 20.07], [7.67, 6.24, 20.86], [5.77, 10.84, 22.52], [3.84, 6.29, 23.03], [5.79, 9.12, 23.01], [5.75, 7.45, 23.57], [3.84, 16.76, 7.35], [5.75, 17.96, 7.83], [3.84, 15.07, 7.93], [0.01, 13.35, 8.43], [5.75, 17.96, 10.18], [3.83, 13.29, 10.83], [5.75, 16.29, 10.85], [5.75, 14.62, 11.5], [3.83, 13.17, 13.26], [5.75, 14.52, 13.92], [3.83, 17.55, 13.92], [7.66, 15.88, 14.58], [5.75, 14.38, 16.35], [3.83, 15.74, 17.01], [5.75, 12.71, 17.01], [5.75, 17.09, 17.67], [3.84, 15.61, 19.45], [5.78, 16.93, 20.11], [3.83, 13.95, 20.09], [7.64, 12.3, 20.8], [5.68, 16.91, 22.54], [3.82, 12.18, 23.04], [5.64, 15.19, 23.03], [5.64, 13.5, 23.57], [3.08, 8.91, 48.7], [5.64, 8.92, 46.67], [1.82, 11.19, 46.71], [0.52, 8.91, 45.12], [4.4, 11.19, 45.09], [3.11, 8.92, 43.52], [6.95, 11.19, 43.52], [1.83, 11.19, 41.2], [5.66, 8.92, 41.2], [4.38, 11.19, 38.88], [0.55, 8.92, 38.88], [6.94, 11.19, 37.28], [3.11, 8.92, 37.28], [1.84, 11.19, 35.69], [5.67, 8.92, 35.69], [0.55, 8.92, 33.37], [4.39, 11.19, 33.37], [3.17, 8.9, 30.97], [6.95, 11.14, 31.01], [5.73, 8.9, 29.34], [1.85, 11.18, 29.4], [0.62, 8.92, 27.8], [4.45, 11.24, 27.75], [3.25, 8.88, 25.84], [3.08, 13.45, 48.7], [5.64, 13.46, 46.67], [1.82, 15.73, 46.71], [0.52, 13.45, 45.12], [4.4, 15.73, 45.09], [3.11, 13.46, 43.52], [6.95, 15.73, 43.52], [1.83, 15.73, 41.2], [5.66, 13.46, 41.2], [4.38, 15.73, 38.88], [0.55, 13.46, 38.88], [6.94, 15.73, 37.28], [3.11, 13.46, 37.28], [1.84, 15.73, 35.69], [5.67, 13.46, 35.69], [0.55, 13.46, 33.37], [4.39, 15.73, 33.37], [3.15, 13.42, 31.05], [6.96, 15.7, 31.12], [5.74, 13.44, 29.46], [1.84, 15.72, 29.54], [0.61, 13.48, 27.86], [4.48, 15.8, 28.04], [3.27, 13.79, 26.01], [3.08, 17.99, 48.7], [5.64, 18.0, 46.67], [1.82, 2.1, 46.71], [0.52, 18.0, 45.12], [4.4, 2.11, 45.09], [3.11, 18.0, 43.52], [6.95, 2.11, 43.52], [1.83, 2.11, 41.2], [5.66, 18.0, 41.2], [4.38, 2.11, 38.88], [0.55, 18.0, 38.88], [6.94, 2.11, 37.28], [3.11, 18.0, 37.28], [1.84, 2.11, 35.69], [5.67, 18.0, 35.69], [0.55, 18.0, 33.37], [4.39, 2.11, 33.37], [3.11, 18.01, 31.11], [6.96, 2.15, 31.11], [5.74, 18.01, 29.58], [1.84, 2.12, 29.51], [0.57, 17.98, 27.9], [4.45, 2.05, 27.99], [3.15, 17.98, 26.1], [3.08, 4.37, 48.7], [5.64, 4.38, 46.67], [1.82, 6.64, 46.71], [0.52, 4.37, 45.12], [4.4, 6.65, 45.09], [3.11, 4.38, 43.52], [6.95, 6.65, 43.52], [1.83, 6.65, 41.2], [5.66, 4.38, 41.2], [4.38, 6.65, 38.88], [0.55, 4.38, 38.88], [6.94, 6.65, 37.28], [3.11, 4.38, 37.28], [1.84, 6.65, 35.69], [5.67, 4.38, 35.69], [0.55, 4.38, 33.37], [4.39, 6.65, 33.37], [3.14, 4.4, 31.03], [6.95, 6.67, 30.99], [5.73, 4.38, 29.42], [1.85, 6.64, 29.39], [0.6, 4.35, 27.81], [4.43, 6.54, 27.73], [3.17, 4.0, 25.87]], "largest_force_eV_per_A": 0.021}, "notes_on_the_results": {"warnings": ["RbLaSe₂'s bare levels, and so the dipole, are those of its partly filled plane, and may be far from a real surface's. So may the line-up, where the crystals hardly bond."]}, "run_times": ["structure search with the learned potential PET-MAD and D3 (240 atoms): 247 s on 16 vCPUs (AMD EPYC).", "r²SCAN+rVV10 potentials and edges of a bulk crystal in our DFT code, 2 runs (4 atoms): 5 to 9 s each on 16 vCPUs (AMD EPYC, Intel Xeon).", "HSE06 band edges of a bulk crystal in our DFT code, 2 runs (4 atoms): 7 to 10 s each on 16 vCPUs (AMD EPYC).", "r²SCAN+rVV10 relaxation of a slab in our DFT code, 3 runs (96 to 240 atoms): 141 to 3,816 s each on 16 vCPUs (AMD EPYC, Intel Xeon).", "r²SCAN+rVV10 single point of a slab in our DFT code (240 atoms): 914 s on 60 vCPUs (Intel Xeon).", "r²SCAN+rVV10 single point of a slab in our DFT code, 2 runs (96 to 144 atoms): 163 to 210 s each on 16 vCPUs (AMD EPYC, Intel Xeon)."]}